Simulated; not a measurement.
{"formula": "TiVIn2", "space_group": "P4/mmm", "property": "magnetocrystalline anisotropy and orbital moments", "method": {"name": "r²SCAN with spin–orbit coupling, in the projected form, by second variation, summed by tetrahedra", "program": "dft", "known_error": "On 20 ferromagnetic metals in our tests, given their measured structures and orders, it had the measured easy direction for 16 and the anisotropy constant within a factor of two for 10, but another order can reverse its sign. r²SCAN has no unique form for spins that can tilt. On 60 random magnets with small cells, in the DFT code but with smearing, older PAW data and coarser k-meshes, the spin–orbit part in its multicollinear form, which we trust less, differed from the projected form's by a median of 21%, and had the other sign for 6. In the projected form, second variation came within 10% of self-consistent runs for 56 of the 58 of those that had both."}, "notes": ["In the calculated order, spins are opposed in all of the V–V pairs at 2.98 Å and in none at 4.22 Å. The real crystal's pattern can be another.", "The anisotropy is for 0 K, and includes the dipolar energy. We haven't tested the orbital moments against measurements.", "The remaining notes are on the crystal's structure and ground state.", "r²SCAN can give a metal moments that are too large, or that the real one lacks, and can choose the wrong order."], "values": {"anisotropy_constant_MJ_per_m3": 0.3, "anisotropy_energy_meV_per_magnetic_atom": 0.14, "easy_axis": "c", "direction_is_clear_of_the_k_point_error": true, "orbital_moments_μB": {"spins along c": {"Ti": -0.023, "V": -0.043}, "spins along a": {"Ti": -0.033, "V": -0.036}}}, "structure": {"cell": {"a": 2.981, "c": 8.472}, "sites": [["Ti", "1a", 0, 0, 0], ["V", "1b", 0, 0, 0.5], ["In", "2h", 0.5, 0.5, 0.254]], "relaxed_in": "r²SCAN", "starting_structure": "a guess, made by putting other elements into a known structure and scaling its cell"}, "ground_state": {"method": "r²SCAN", "program": "dft", "energy_above_hull_meV_per_atom": null, "magnetic_order": "antiferromagnetic"}, "notes_on_the_results": {"notes": ["Spin–orbit coupling is added to the collinear state by second variation. In r²SCAN the spin moments within atomic spheres are Ti ±1.04, V ±2.40 μB. The magnetic atoms are taken to be those of V.", "The easy axis is c. Spins at right angles to it, along a, cost 0.143 meV per magnetic atom more, so K = 0.304 MJ/m³, to within about 0.006 from the k-points and how they are summed.", "In meV per magnetic atom, the energy along a less that along c is made of +0.113 from spin–orbit coupling in second variation with smearing, +0.001 from removing the smearing and +0.029 from the dipolar fields between the atoms (without a sample's shape). Half the change in each element's spin–orbit energy is Ti −0.027, V +0.127, In +0.013. That splits what two elements cause together equally between them, and would add up to the first part if second order were exact.", "Orbital moments are means over a site's atoms, projected on orthogonalised (Löwdin) atomic orbitals, in second variation, and positive where parallel to the atom's spin.", "The dipolar part is summed over the spin density of the run without spin–orbit coupling. It leaves out each atom's field on itself, taking an atom to be all the points that lie nearest to it. With touching spheres as the atoms, it would be +0.032 meV per magnetic atom, in place of +0.029.", "In its projected form, r²SCAN sees the spin density only along the direction that is being tested, so a tilt of the spins away from that direction has no exchange field.", "The finest k-mesh has 3,240 points. The directions' energies are summed on it by tetrahedra, which have no smearing but converge more slowly with the k-mesh. The density, the spin and orbital moments and the elements' shares have a Gaussian smearing of 0.1 eV. The PAW data and the cutoff, of 429 eV, are the defaults of the DFT code.", "The remaining notes are on the crystal's structure and ground state.", "The energy above the hull isn't given."]}, "run_times": {"this_property": ["r²SCAN single point (8 atoms, 405 k-points, spin-polarised): 21 s on 4 vCPUs (Intel Xeon).", "NumPy and SciPy, dipolar sum over the spin density: 5 s on 4 vCPUs (Intel Xeon).", "r²SCAN single point with force-theorem magnetic anisotropy, continued from the converged state (8 atoms, 405 k-points, 3,240-point k-mesh for the non-self-consistent bands, spin-polarised): 3.0 min on 4 vCPUs (Intel Xeon).", "Together these used 14 vCPU-minutes."]}}